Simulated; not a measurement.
{"formula": "Mn9Te8", "space_group": "P1", "property": "effective masses", "method": {"name": "r²SCAN+rVV10 without spin–orbit coupling or phonons, as the bare bands' conductivity masses, averaged over each edge's carriers at 300 K", "program": "The DFT code and BoltzTraP2 26.3.1", "known_error": "We have no test on magnets, whose masses depend strongly on the functional."}, "notes": ["A carrier's mass is the harmonic mean over directions.", "The distance to the next band is the least at one k-point, among the states within 0.1 eV of the edge.", "Spin–orbit coupling on its heavy atoms can change the masses markedly.", "The moments are held in their order, which a real crystal may have lost at 300 K. Another order, even of nearly the same energy, can halve or double a heavy mass.", "The remaining notes are on the crystal's structure and ground state.", "r²SCAN+rVV10 can choose the wrong magnetic order, or give one to a crystal that really has none."], "caution": "Some of these results are doubtful; see the notes after them.", "values": {"electron_mass_mₑ": 1.2, "electron_masses_by_direction_mₑ": {"at 3° from c": 0.47, "at 20° from [1−10]": 4.1, "at 23° from the normal to the bc plane": 4.6}, "electron_density_of_states_mass_mₑ": 3.1, "effective_density_of_conduction_states_at_300_K_per_cm3": 1.4e+20, "distance_to_the_next_conduction_band_of_its_spin_eV": 0.01, "hole_mass_mₑ": 0.47, "hole_masses_by_direction_mₑ": {"at 2° from c": 0.17, "at 18° from [1−10]": 2.8, "at 25° from the normal to the bc plane": 4.2}, "hole_density_of_states_mass_mₑ": 0.94, "effective_density_of_valence_states_at_300_K_per_cm3": 2.3e+19, "distance_to_the_next_valence_band_of_its_spin_eV": 0.17}, "structure": {"cell": {"a": 7.344, "b": 7.672, "c": 8.033, "alpha": 74.57, "beta": 73.95, "gamma": 87.57}, "sites": [["Mn", "1a", 0, 0, 0], ["Mn", "1a", -0.0071, 0.9965, 0.5018], ["Mn", "1a", 0.3988, 0.8366, 0.192], ["Mn", "1a", 0.6258, 0.2386, 0.0357], ["Mn", "1a", 0.6326, 0.2327, 0.5319], ["Mn", "1a", 0.6766, 0.9033, 0.8108], ["Mn", "1a", 0.6655, 0.9027, 0.4218], ["Mn", "1a", 0.7631, 0.6067, 0.1466], ["Mn", "1a", 0.7702, 0.6025, 0.6658], ["Te", "1a", 0.027, 0.7352, 0.8135], ["Te", "1a", 0.0206, 0.7267, 0.31], ["Te", "1a", 0.3772, 0.1127, 0.8798], ["Te", "1a", 0.3714, 0.1104, 0.3775], ["Te", "1a", 0.4776, 0.5775, 0.9802], ["Te", "1a", 0.4902, 0.575, 0.484], ["Te", "1a", 0.9114, 0.2618, 0.7091], ["Te", "1a", 0.9099, 0.2607, 0.2037]], "relaxed_in": "r²SCAN+rVV10", "starting_structure": "a guess, made by putting other elements into another crystal's structure, and relaxing or resizing it with learned potentials"}, "ground_state": {"method": "r²SCAN+rVV10", "program": "dft", "energy_above_hull_meV_per_atom": 120, "magnetic_order": "antiferromagnetic"}, "notes_on_the_results": {"notes": ["The gap of these bands, 0.15 eV, is well under HSE06's, 0.36, so a light band's mass is probably too light.", "The real crystal may be a metal, without these band edges.", "The magnetic cell is twice as large as the crystal's primitive cell. That folds the bands, so the next band can be the same one, brought from another wavevector.", "The remaining notes are on the crystal's structure and ground state.", "The crystal's relaxation moved far from the starting structure.", "The ground state's band edges weren't searched for again with spin–orbit coupling, so its gap with that may be too wide.", "Calculated moments can open a gap as narrow as this crystal's in one that is really a metal, as r²SCAN's do in TaSe₂, though a real gap may also be wider."]}, "run_times": {"this_property": ["r²SCAN+rVV10 single point with band energies, 10 runs (34 atoms, 120 k-points, spin-polarised): from 2.3 min (bands at 1 k-point) to 10 min (bands at 262 k-points) on 16 vCPUs (AMD EPYC), summing to 68 min.", "BoltzTraP2, band interpolation and Boltzmann transport (34 atoms, 14 bands, 670 irreducible k-points): 29 s on 4 vCPUs (AMD EPYC).", "Together these used 18 vCPU-hours."]}}